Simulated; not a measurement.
{"material": "I4₁/amd HfSiO₄(100) on Pnma SrIn₂O₄(100)", "family": "junctions of semiconductors and insulators", "design": {"substrate": "SrIn2O4", "film": "HfSiO4", "fit": 1}, "method": "One abrupt interface between two stoichiometric slabs in vacuum, at 0 K, with the film strained to the substrate. Indices are on the axes of each space group's standard setting. Each crystal was relaxed beforehand in r²SCAN+rVV10 in VASP. The learned potential PET-MAD ranked its faces and endings, and with D3 chose the arrangement, and but for magnetic metals and some other magnets set the film's thinning and inner displacements and each slab's far face, which DFT holds as they are. r²SCAN+rVV10 in our DFT code (PAW, 480 eV, dipole correction) relaxed up to 6 Å on each side of the interface, and the same atoms of each slab alone, for up to three pairs of endings. The values are those of the pair with the highest work of separation less the cost of its two cuts, which is the potential's less what the bare slabs gain in DFT. Band edges are those of the unstrained bulk crystals in HSE06, plus any spin–orbit shift from r²SCAN in VASP, lined up by the atoms' potentials in each slab's middle, and followed to the interface along any field there.", "check_against_measurements": {"summary": "The valence offsets were compared with published measurements on 103 pairs, whatever face was measured, and the conduction offsets on 40, many of them derived from measured gaps. They were 0.91 and 0.93 eV off (root mean square). Half of the valence offsets were within 0.38 eV, but 19 missed by over 1 eV, and the worst by 3.9 eV. Sorted afterwards, those with a face that is said to be made neutral by a partly filled plane, or with a warning of a field, did no better than predicting no change, and those with a gap of over 6 eV were about 1.2 eV off. The work and the dipole are unchecked. About a fifth of the library was added after this comparison: most of its magnets, ordered alloys and semimetals, every crystal of over 24 atoms, and those with Pr, Nd or a noble gas.", "properties": {"valence offset": {"bar": "missed, with a mean error in a change of 0.92 eV, against a bar of 0.35 and 1.76 for predicting no change", "least_change_taken_as_resolved": "0.95 eV"}, "conduction offset": {"bar": "missed, with a mean error in a change of 0.70 eV, against a bar of 0.35 and 1.42 for predicting no change", "least_change_taken_as_resolved": "0.95 eV"}}}, "warnings": ["Only those faces of SrIn₂O₄ that have small cells were tried, so it may have one of lower energy.", "Nothing tests how far the two crystals would react in time, or whether this interface could be grown. Other faces, endings or oxygen contents can give very different values."], "substrate": {"formula": "SrIn2O4", "space_group": "Pnma", "lattice_lengths_A": [9.829, 3.275, 11.516], "face": "(100)", "cells_in_the_ending": 1, "outer_planes_before_relaxing": "O, In₂O at 0.4 Å, O at 1.0 Å, O at 1.4 Å", "on_the_relaxed_bare_face": "each element's outermost atom lies at a depth of 0.0 Å for O, 0.4 Å for In and 3.5 Å for Sr", "hse06_gap_eV": 3.49, "r2scan_rvv10_gap_without_spin_orbit_coupling_eV": 2.58, "spin_orbit_coupling_included": true, "bare_ionisation_energy_eV": 7.35, "bare_electron_affinity_eV": 3.86}, "film": {"formula": "HfSiO4", "space_group": "I4_1/amd", "lattice_lengths_A": [6.557, 6.557, 5.963], "face": "(100)", "cells_in_the_ending": 1, "outer_planes_before_relaxing": "O₂, Hf₂Si₂O₄ at 1.2 Å, O₂ at 2.4 Å", "on_the_relaxed_bare_face": "each element's outermost atom lies at a depth of 0.0 Å for O, 1.1 Å for Si and 1.3 Å for Hf", "note": "The lattice lengths are the unstrained crystal's, and the bare levels the strained film's.", "hse06_gap_eV": 7.29, "r2scan_rvv10_gap_without_spin_orbit_coupling_eV": 6.06, "spin_orbit_coupling_included": true, "bare_ionisation_energy_eV": 9.26, "bare_electron_affinity_eV": 1.97}, "fit": "2 cells of HfSiO₄(100) on 2 of SrIn₂O₄(100), with [010] along [010], in 75.4 Å² and 256 atoms; the film is strained by −0.1% and −3.4% in the plane and +1.4% along its normal", "values": {"valence_offset_eV": -0.51, "conduction_offset_eV": 3.29, "work_of_separation_J_per_m2": 1.8, "shortest_distance_across_A": 2.12, "interface_dipole_eV": 1.41, "alignment": "straddling (type I), with the lower conduction edge in SrIn₂O₄ and the higher valence edge in SrIn₂O₄"}, "standard_errors": {"work_of_separation_J_per_m2": 0.02, "valence_offset_eV": 0.23, "conduction_offset_eV": 0.23, "interface_dipole_eV": 0.89, "shortest_distance_across_A": 0.06}, "definitions": {"valence_offset_eV": "The film's valence edge less the substrate's.", "conduction_offset_eV": "The film's conduction edge less the substrate's.", "work_of_separation_J_per_m2": "The energy to part the interface into two relaxed slabs, with the film still strained.", "shortest_distance_across_A": "The shortest distance between an atom of the substrate and one of the film.", "interface_dipole_eV": "How far joining raises the film's levels against the substrate's, from where a common vacuum level puts them.", "standard_errors": "Rough allowances for tied endings, a field in a slab, charge in r²SCAN's bands or a semimetal's gap on the k-mesh. They aren't statistical, and leave out the method's own error."}, "search": ["the learned potential PET-MAD, with D3's dispersion, relaxed 30 placings of 3 pairs of endings, and has a work of separation of 1.73 J/m² for this one", "SrIn₂O₄ ends, before relaxing and in one cell of its face, in O, In₂O at 0.4 Å, O at 1.0 Å, O at 1.4 Å", "HfSiO₄ ends, before relaxing and in one cell of its face, in O₂, Hf₂Si₂O₄ at 1.2 Å, O₂ at 2.4 Å"], "other_endings": ["in the same DFT with SrIn₂O₄ ending in O, Sr₂ at 0.4 Å, O at 0.8 Å, O at 1.7 Å, which ranks 0.03 J/m² behind: valence offset −0.98 eV, conduction offset +2.83 eV, dipole +3.19 eV and work of separation 1.76 J/m², with a bare ionisation energy of 5.09 eV for SrIn₂O₄ and Hf–O nearest across (its joined cell's furthest atom, of Sr, moved 0.46 Å; less sure, for states deep in a bare slab's gap)", "in the same DFT with SrIn₂O₄ ending in Sr, O at 0.4 Å, O at 1.2 Å, In₂O at 1.6 Å (the cut goes through a plane of Sr₂, and leaves it partly filled, with Sr), which ranks 0.74 J/m² behind: valence offset −1.44 eV, conduction offset +2.36 eV, dipole +2.36 eV and work of separation 0.92 J/m², with a bare ionisation energy of 5.46 eV for SrIn₂O₄ and Hf–O nearest across (its joined cell's furthest atom, of Hf, moved 0.58 Å)", "another pair of endings ties with the first, in this ranking or in the potential's alone, so its values could have come first"], "bonding": "shortest distance across 2.12 Å (O–In, the film's atom first); contacts within 1.17 times their covalent radii and 0.7 Å of both atoms' shortest: O–In 5.3 per nm² at 2.12–2.29 Å, Hf–O 5.3 per nm² at 2.19–2.21 Å", "structure": {"cell_A": [[6.55, 0.0, 0.0], [0.0, 11.516, 0.0], [0.0, 0.0, 51.84]], "symbols": "O Sr Sr O O In O In O O In O In O O Sr Sr O O In O In O O In O In O O Sr Sr O O In O In O O In O In O O Sr Sr O O In O In O O In O In O O Sr Sr O O In O In O O In O In O O Sr Sr O O In O In O O In O In O O Sr Sr O O In O In O O In O In O O Sr Sr O O In O In O O In O In O O O Hf Hf Si Si O O O O O O O O Hf Hf Si Si O O O O O O O O Hf Hf Si Si O O O O O O O O Hf Hf Si Si O O O O O O O O Hf Hf Si Si O O O O O O O O Hf Hf Si Si O O O O O O O O Hf Hf Si Si O O O O O O O O Hf Hf Si Si O O O O O O O O Hf Hf Si Si O O O O O O O O Hf Hf Si Si O O O O O O O O Hf Hf Si Si O O O O O O O O Hf Hf Si Si O O O O O O", "substrate_atoms": 112, "positions_from_the_learned_potential_A": [[2.46, 7.84, 6.6], [0.82, 9.39, 6.8], [2.46, 3.89, 7.1], [0.82, 2.05, 7.33], [0.82, 5.4, 8.06], [2.45, 6.97, 8.46], [2.46, 10.64, 8.38], [2.46, 1.25, 8.58], [0.82, 8.21, 9.19], [2.46, 3.24, 9.56], [0.82, 10.22, 9.94], [0.82, 0.82, 10.07], [0.82, 4.53, 10.1], [2.46, 5.98, 10.44], [2.46, 9.62, 11.31], [0.82, 7.52, 11.68], [2.46, 1.76, 11.79], [0.82, 3.83, 12.16], [0.82, 0.24, 13.0], [2.46, 10.29, 13.39], [2.46, 6.62, 13.4], [2.46, 4.48, 13.5], [0.82, 9.01, 13.97], [2.46, 2.5, 14.41], [0.82, 7.04, 14.88], [0.82, 4.9, 14.98], [0.82, 1.22, 14.99], [2.46, 11.28, 15.38], [2.46, 7.68, 16.22], [0.82, 9.76, 16.59], [2.46, 4.0, 16.7], [0.82, 1.93, 17.07], [0.82, 5.52, 17.91], [2.46, 6.98, 18.31], [2.46, 10.66, 18.31], [2.46, 1.28, 18.42], [0.82, 8.26, 18.88], [2.46, 3.25, 19.32], [0.82, 10.24, 19.79], [0.82, 0.86, 19.9], [0.82, 4.53, 19.9], [2.46, 6.0, 20.27], [2.45, 9.6, 21.11], [0.85, 7.51, 21.43], [2.46, 1.74, 21.57], [0.83, 3.99, 22.08], [0.8, 0.13, 22.8], [2.45, 10.24, 23.28], [2.58, 6.55, 23.25], [2.45, 4.44, 23.49], [0.81, 8.92, 23.6], [2.53, 2.41, 23.91], [0.85, 7.09, 24.56], [1.49, 5.23, 25.33], [0.81, 1.24, 24.62], [2.37, 11.33, 25.25], [5.73, 7.84, 6.6], [4.09, 9.39, 6.8], [5.73, 3.89, 7.1], [4.09, 2.05, 7.33], [4.09, 5.4, 8.06], [5.73, 6.97, 8.46], [5.73, 10.64, 8.38], [5.73, 1.25, 8.58], [4.09, 8.21, 9.19], [5.73, 3.24, 9.56], [4.09, 10.22, 9.94], [4.09, 0.82, 10.07], [4.09, 4.53, 10.1], [5.73, 5.98, 10.44], [5.73, 9.62, 11.31], [4.09, 7.52, 11.68], [5.73, 1.76, 11.79], [4.09, 3.83, 12.16], [4.09, 0.24, 13.0], [5.73, 10.29, 13.39], [5.73, 6.62, 13.4], [5.73, 4.48, 13.5], [4.09, 9.01, 13.97], [5.73, 2.5, 14.41], [4.09, 7.04, 14.88], [4.09, 4.9, 14.98], [4.09, 1.22, 14.99], [5.73, 11.28, 15.38], [5.73, 7.68, 16.22], [4.09, 9.76, 16.59], [5.73, 4.0, 16.7], [4.09, 1.93, 17.07], [4.09, 5.52, 17.91], [5.73, 6.98, 18.31], [5.73, 10.66, 18.31], [5.73, 1.28, 18.42], [4.09, 8.26, 18.88], [5.73, 3.25, 19.32], [4.09, 10.24, 19.79], [4.09, 0.86, 19.9], [4.09, 4.53, 19.9], [5.74, 6.0, 20.27], [5.73, 9.6, 21.12], [4.12, 7.5, 21.46], [5.72, 1.69, 21.54], [4.08, 3.96, 22.04], [4.07, 0.15, 22.83], [5.69, 10.22, 23.28], [5.81, 6.55, 23.27], [5.69, 4.4, 23.41], [4.06, 8.89, 23.57], [5.78, 2.33, 23.84], [4.12, 7.09, 24.66], [4.71, 5.06, 25.24], [4.09, 1.23, 24.74], [5.57, 11.18, 25.29], [5.26, 4.66, 45.24], [1.98, 5.68, 45.24], [1.98, 1.53, 43.97], [5.25, 3.05, 43.97], [5.25, 0.07, 44.16], [1.98, 4.51, 44.16], [4.07, 1.19, 44.16], [3.17, 3.39, 44.16], [6.44, 1.19, 44.16], [0.79, 3.39, 44.16], [1.98, 5.43, 42.8], [5.25, 4.9, 42.8], [1.98, 1.95, 41.93], [5.25, 2.63, 41.93], [5.25, 4.47, 40.71], [1.98, 0.11, 40.71], [1.98, 3.0, 40.7], [5.26, 1.58, 40.7], [0.76, 4.04, 40.7], [6.47, 0.54, 40.7], [3.2, 4.03, 40.7], [4.03, 0.55, 40.7], [5.27, 2.61, 39.47], [1.96, 1.97, 39.47], [5.23, 4.85, 38.62], [2.0, 5.49, 38.62], [1.98, 1.57, 37.38], [5.25, 3.01, 37.38], [5.26, 0.12, 37.38], [1.98, 4.46, 37.38], [4.05, 1.17, 37.38], [3.19, 3.41, 37.38], [6.48, 1.16, 37.38], [0.75, 3.42, 37.38], [2.0, 5.49, 36.15], [5.23, 4.85, 36.15], [1.95, 1.97, 35.29], [5.28, 2.61, 35.29], [5.26, 4.45, 34.06], [1.98, 0.13, 34.06], [1.98, 3.0, 34.06], [5.25, 1.58, 34.06], [0.77, 4.05, 34.06], [6.46, 0.53, 34.05], [3.21, 4.04, 34.06], [4.03, 0.54, 34.06], [5.27, 2.61, 32.82], [1.96, 1.97, 32.82], [5.23, 4.85, 31.97], [2.0, 5.49, 31.97], [1.98, 1.56, 30.76], [5.25, 3.01, 30.75], [5.26, 0.11, 30.72], [1.98, 4.45, 30.74], [4.04, 1.16, 30.75], [3.19, 3.41, 30.77], [6.48, 1.15, 30.73], [0.76, 3.42, 30.74], [1.97, 5.49, 29.51], [5.22, 4.86, 29.47], [2.07, 1.94, 28.73], [5.18, 2.63, 28.73], [5.16, 4.44, 27.31], [2.04, 0.08, 27.42], [1.88, 2.98, 27.54], [5.28, 1.57, 27.56], [0.65, 3.99, 27.59], [6.52, 0.54, 27.61], [3.1, 4.03, 27.42], [4.08, 0.5, 27.45], [5.15, 2.54, 26.28], [1.81, 1.92, 26.35], [5.26, 10.42, 45.24], [1.98, 11.44, 45.24], [1.98, 7.29, 43.97], [5.25, 8.8, 43.97], [5.25, 5.83, 44.16], [1.98, 10.26, 44.16], [4.07, 6.95, 44.16], [3.17, 9.14, 44.16], [6.44, 6.95, 44.16], [0.79, 9.14, 44.16], [1.98, 11.19, 42.8], [5.25, 10.66, 42.8], [1.98, 7.71, 41.93], [5.25, 8.39, 41.93], [5.25, 10.23, 40.71], [1.98, 5.87, 40.71], [1.98, 8.75, 40.7], [5.26, 7.34, 40.7], [0.76, 9.8, 40.7], [6.47, 6.3, 40.7], [3.2, 9.79, 40.7], [4.03, 6.31, 40.7], [5.27, 8.37, 39.47], [1.96, 7.73, 39.47], [5.23, 10.61, 38.62], [2.0, 11.24, 38.62], [1.98, 7.33, 37.38], [5.25, 8.76, 37.38], [5.26, 5.88, 37.38], [1.98, 10.22, 37.38], [4.05, 6.93, 37.38], [3.19, 9.17, 37.38], [6.48, 6.92, 37.38], [0.75, 9.18, 37.38], [2.0, 11.24, 36.15], [5.23, 10.61, 36.15], [1.95, 7.73, 35.29], [5.28, 8.36, 35.29], [5.26, 10.21, 34.06], [1.98, 5.88, 34.06], [1.98, 8.76, 34.06], [5.25, 7.34, 34.06], [0.77, 9.81, 34.06], [6.46, 6.29, 34.05], [3.21, 9.8, 34.06], [4.03, 6.3, 34.06], [5.27, 8.37, 32.82], [1.96, 7.73, 32.82], [5.23, 10.61, 31.97], [2.0, 11.24, 31.97], [1.97, 7.33, 30.72], [5.26, 8.77, 30.72], [5.24, 5.87, 30.72], [1.99, 10.2, 30.75], [4.04, 6.94, 30.7], [3.2, 9.15, 30.73], [6.47, 6.91, 30.73], [0.77, 9.16, 30.76], [1.99, 11.19, 29.49], [5.26, 10.59, 29.48], [1.91, 7.71, 28.58], [5.37, 8.4, 28.61], [5.34, 10.25, 27.28], [1.92, 5.8, 27.39], [2.07, 8.72, 27.34], [5.26, 7.33, 27.44], [0.85, 9.78, 27.2], [6.44, 6.26, 27.31], [3.3, 9.74, 27.38], [4.0, 6.32, 27.46], [5.3, 8.26, 26.09], [2.2, 7.66, 26.1]], "relaxed_positions_A": [[2.46, 7.84, 6.6], [0.82, 9.39, 6.8], [2.46, 3.89, 7.1], [0.82, 2.05, 7.33], [0.82, 5.4, 8.06], [2.45, 6.97, 8.46], [2.46, 10.64, 8.38], [2.46, 1.25, 8.58], [0.82, 8.21, 9.19], [2.46, 3.24, 9.56], [0.82, 10.22, 9.94], [0.82, 0.82, 10.07], [0.82, 4.53, 10.1], [2.46, 5.98, 10.44], [2.46, 9.62, 11.31], [0.82, 7.52, 11.68], [2.46, 1.76, 11.79], [0.82, 3.83, 12.16], [0.82, 0.24, 13.0], [2.46, 10.29, 13.39], [2.46, 6.62, 13.4], [2.46, 4.48, 13.5], [0.82, 9.01, 13.97], [2.46, 2.5, 14.41], [0.82, 7.04, 14.88], [0.82, 4.9, 14.98], [0.82, 1.22, 14.99], [2.46, 11.28, 15.38], [2.46, 7.68, 16.22], [0.82, 9.76, 16.59], [2.46, 4.0, 16.7], [0.82, 1.93, 17.07], [0.82, 5.52, 17.91], [2.46, 6.98, 18.31], [2.46, 10.66, 18.31], [2.46, 1.28, 18.42], [0.82, 8.26, 18.88], [2.46, 3.25, 19.32], [0.82, 10.24, 19.79], [0.82, 0.86, 19.9], [0.82, 4.53, 19.9], [2.46, 6.0, 20.27], [2.45, 9.59, 21.11], [0.84, 7.51, 21.43], [2.46, 1.75, 21.57], [0.82, 3.98, 22.08], [0.8, 0.13, 22.79], [2.44, 10.24, 23.27], [2.57, 6.55, 23.25], [2.45, 4.44, 23.5], [0.8, 8.92, 23.6], [2.53, 2.42, 23.91], [0.84, 7.1, 24.56], [1.48, 5.23, 25.33], [0.81, 1.24, 24.62], [2.37, 11.33, 25.25], [5.73, 7.84, 6.6], [4.09, 9.39, 6.8], [5.73, 3.89, 7.1], [4.09, 2.05, 7.33], [4.09, 5.4, 8.06], [5.73, 6.97, 8.46], [5.73, 10.64, 8.38], [5.73, 1.25, 8.58], [4.09, 8.21, 9.19], [5.73, 3.24, 9.56], [4.09, 10.22, 9.94], [4.09, 0.82, 10.07], [4.09, 4.53, 10.1], [5.73, 5.98, 10.44], [5.73, 9.62, 11.31], [4.09, 7.52, 11.68], [5.73, 1.76, 11.79], [4.09, 3.83, 12.16], [4.09, 0.24, 13.0], [5.73, 10.29, 13.39], [5.73, 6.62, 13.4], [5.73, 4.48, 13.5], [4.09, 9.01, 13.97], [5.73, 2.5, 14.41], [4.09, 7.04, 14.88], [4.09, 4.9, 14.98], [4.09, 1.22, 14.99], [5.73, 11.28, 15.38], [5.73, 7.68, 16.22], [4.09, 9.76, 16.59], [5.73, 4.0, 16.7], [4.09, 1.93, 17.07], [4.09, 5.52, 17.91], [5.73, 6.98, 18.31], [5.73, 10.66, 18.31], [5.73, 1.28, 18.42], [4.09, 8.26, 18.88], [5.73, 3.25, 19.32], [4.09, 10.24, 19.79], [4.09, 0.86, 19.9], [4.09, 4.53, 19.9], [5.74, 6.0, 20.28], [5.73, 9.59, 21.12], [4.11, 7.5, 21.45], [5.72, 1.7, 21.55], [4.08, 3.95, 22.04], [4.07, 0.16, 22.83], [5.69, 10.22, 23.28], [5.81, 6.55, 23.26], [5.69, 4.4, 23.42], [4.05, 8.89, 23.58], [5.78, 2.34, 23.85], [4.12, 7.1, 24.66], [4.7, 5.07, 25.24], [4.09, 1.24, 24.73], [5.57, 11.18, 25.3], [5.26, 4.66, 45.24], [1.98, 5.68, 45.24], [1.98, 1.53, 43.96], [5.26, 3.05, 43.96], [5.26, 0.07, 44.16], [1.98, 4.5, 44.16], [4.07, 1.19, 44.16], [3.17, 3.38, 44.16], [6.44, 1.19, 44.16], [0.8, 3.38, 44.15], [1.98, 5.43, 42.79], [5.26, 4.9, 42.79], [1.98, 1.95, 41.93], [5.26, 2.63, 41.92], [5.26, 4.47, 40.71], [1.98, 0.11, 40.71], [1.98, 2.99, 40.7], [5.26, 1.58, 40.7], [0.76, 4.04, 40.7], [6.48, 0.54, 40.7], [3.2, 4.03, 40.7], [4.04, 0.55, 40.7], [5.28, 2.61, 39.47], [1.96, 1.97, 39.47], [5.23, 4.85, 38.61], [2.01, 5.48, 38.61], [1.99, 1.57, 37.38], [5.25, 3.0, 37.38], [5.26, 0.12, 37.38], [1.98, 4.46, 37.38], [4.05, 1.17, 37.38], [3.19, 3.41, 37.38], [6.48, 1.16, 37.38], [0.75, 3.42, 37.38], [2.0, 5.49, 36.14], [5.24, 4.85, 36.14], [1.96, 1.97, 35.29], [5.28, 2.61, 35.29], [5.26, 4.45, 34.05], [1.98, 0.12, 34.05], [1.99, 3.0, 34.05], [5.25, 1.58, 34.05], [0.78, 4.05, 34.05], [6.46, 0.53, 34.05], [3.21, 4.04, 34.06], [4.03, 0.54, 34.06], [5.28, 2.61, 32.82], [1.96, 1.97, 32.82], [5.23, 4.85, 31.97], [2.01, 5.48, 31.97], [1.99, 1.56, 30.76], [5.25, 3.01, 30.75], [5.26, 0.11, 30.72], [1.98, 4.45, 30.74], [4.04, 1.16, 30.75], [3.19, 3.41, 30.77], [6.48, 1.15, 30.73], [0.76, 3.41, 30.74], [1.97, 5.49, 29.5], [5.22, 4.86, 29.47], [2.07, 1.94, 28.73], [5.18, 2.62, 28.73], [5.15, 4.43, 27.31], [2.05, 0.08, 27.42], [1.88, 2.98, 27.54], [5.28, 1.57, 27.56], [0.65, 3.99, 27.59], [6.52, 0.54, 27.61], [3.1, 4.04, 27.43], [4.08, 0.5, 27.46], [5.14, 2.54, 26.29], [1.82, 1.92, 26.35], [5.26, 10.41, 45.24], [1.98, 11.44, 45.24], [1.98, 7.29, 43.96], [5.26, 8.8, 43.96], [5.26, 5.83, 44.16], [1.98, 10.26, 44.16], [4.07, 6.95, 44.16], [3.17, 9.14, 44.16], [6.44, 6.95, 44.16], [0.8, 9.14, 44.15], [1.98, 11.19, 42.79], [5.26, 10.66, 42.79], [1.98, 7.71, 41.93], [5.26, 8.38, 41.92], [5.26, 10.23, 40.71], [1.98, 5.86, 40.71], [1.98, 8.75, 40.7], [5.26, 7.34, 40.7], [0.76, 9.8, 40.7], [6.48, 6.3, 40.7], [3.2, 9.79, 40.7], [4.04, 6.3, 40.7], [5.28, 8.36, 39.47], [1.96, 7.73, 39.47], [5.23, 10.61, 38.61], [2.01, 11.24, 38.61], [1.99, 7.33, 37.38], [5.25, 8.76, 37.38], [5.26, 5.88, 37.38], [1.98, 10.22, 37.38], [4.05, 6.93, 37.38], [3.19, 9.17, 37.38], [6.48, 6.92, 37.38], [0.75, 9.18, 37.38], [2.0, 11.24, 36.14], [5.24, 10.61, 36.14], [1.96, 7.73, 35.29], [5.28, 8.36, 35.29], [5.26, 10.21, 34.05], [1.98, 5.88, 34.05], [1.99, 8.76, 34.05], [5.25, 7.34, 34.05], [0.78, 9.81, 34.05], [6.46, 6.29, 34.05], [3.21, 9.8, 34.06], [4.03, 6.3, 34.06], [5.28, 8.36, 32.82], [1.96, 7.73, 32.82], [5.23, 10.61, 31.97], [2.01, 11.24, 31.97], [1.97, 7.33, 30.72], [5.26, 8.76, 30.72], [5.24, 5.87, 30.71], [1.99, 10.2, 30.74], [4.04, 6.94, 30.7], [3.2, 9.15, 30.72], [6.47, 6.91, 30.72], [0.77, 9.16, 30.75], [2.0, 11.19, 29.49], [5.27, 10.59, 29.48], [1.92, 7.72, 28.58], [5.37, 8.4, 28.61], [5.35, 10.24, 27.28], [1.92, 5.8, 27.39], [2.07, 8.72, 27.34], [5.27, 7.33, 27.44], [0.85, 9.78, 27.21], [6.45, 6.25, 27.32], [3.31, 9.74, 27.38], [4.0, 6.32, 27.47], [5.32, 8.25, 26.09], [2.2, 7.66, 26.1]], "largest_force_eV_per_A": 0.015}, "run_times": ["structure search with the learned potential PET-MAD and D3 (256 atoms): 645 s on 16 vCPUs (AMD EPYC).", "r²SCAN+rVV10 potentials and edges of a bulk crystal in our DFT code, 2 runs (12 to 28 atoms): 7 to 10 s each on 16 vCPUs (AMD EPYC).", "HSE06 band edges of a bulk crystal in our DFT code (28 atoms): 8 s on 60 vCPUs (AMD EPYC).", "HSE06 band edges of a bulk crystal in our DFT code (12 atoms): 29 s on 16 vCPUs (Intel Xeon).", "r²SCAN+rVV10 relaxation of a slab in our DFT code, 7 runs (112 to 256 atoms): 122 to 1,847 s each on 16 vCPUs (AMD EPYC, Intel Xeon).", "r²SCAN+rVV10 single point of a slab in our DFT code, 7 runs (112 to 256 atoms): 75 to 751 s each on 16 vCPUs (AMD EPYC, Intel Xeon)."]}